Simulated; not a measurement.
{"material": "Im-3m Fe(110) on P6₃/mmc WS₂(0001)", "family": "metals on semiconductors and insulators", "design": {"substrate": "WS2", "film": "Fe", "fit": 1}, "method": "One abrupt interface between two stoichiometric slabs in vacuum, at 0 K, with the film strained to the substrate. Indices are on the axes of each space group's standard setting. Each crystal was relaxed beforehand in r²SCAN+rVV10 in VASP. The learned potential PET-MAD ranked its faces and endings, and with D3 chose the arrangement, and but for magnetic metals and some other magnets set the film's thinning and inner displacements and each slab's far face, which DFT holds as they are. r²SCAN+rVV10 in our DFT code (PAW, 480 eV, dipole correction) relaxed up to 6 Å on each side of the interface, and the same atoms of each slab alone, for up to three pairs of endings. The values are those of the pair with the highest work of separation less the cost of its two cuts, which is the potential's less what the bare slabs gain in DFT. Band edges are those of the unstrained bulk crystals in HSE06, plus any spin–orbit shift from r²SCAN in VASP, lined up by the atoms' potentials in each slab's middle, and followed to the interface along any field there.", "check_against_measurements": {"summary": "The barriers were compared with published measurements on 249 pairs, whatever face was measured and with a pair's two barriers related by its measured gap, and were 0.45 eV off for electrons and 0.53 for holes (root mean square), with the largest misses on wide gaps. Their differences between two substrates under one metal beat predicting none, though for electrons only narrowly without the gaps of over 5 eV, but those between two metals on one substrate didn't: they were 0.44 eV off against 0.38, though 70% of those measured at 0.2 eV or more had the right sign. The works were compared with those of 62 pairs, mostly from liquid drops on ceramics or glass and then raised by 28% (the median by which the solid metals' calculated surface energies exceed their liquids' measured surface tensions), and were 0.76 J/m² too high on average, most of all on nitrides, SiC and diamond, and their differences were worse than predicting none (1.04 against 0.54 J/m²). The dipole is unchecked. Where two metals' barriers were calculated to differ by 0.65 eV or more, the measured difference was typically a third of that, so a ranking of metals is the calculation's, and may not hold in real contacts. The 25 electron barriers that were calculated at 0.6 eV or less, with 1.5 eV or more for holes, were 0.5 eV too low on average. About a fifth of the library was added after this comparison: most of its magnets, ordered alloys and semimetals, every crystal of over 24 atoms, and those with Pr, Nd or a noble gas. Eleven electron barriers with those metals, seven of them Cr's, were then 0.77 eV off, or 0.43 without Cr on BN, which was 2.2 eV too low. Three more were stopped unfinished.", "properties": {"electron barrier": {"bar": "missed, with an error in a change of substrate of 0.63 eV, against a bar of 0.40 and 1.31 for predicting no change", "least_change_taken_as_resolved": "0.65 eV"}, "hole barrier": {"bar": "missed, with an error in a change of substrate of 0.80 eV, against a bar of 0.40 and 1.71 for predicting no change", "least_change_taken_as_resolved": "0.8 eV"}}, "failed": {"a barrier's change between two metals on one substrate": "an error of 0.44 eV, against a bar of 0.40 and 0.38 for predicting no change", "work of separation": "an error in a change of 1.04 J/m², against a bar of 0.45 and 0.54 for predicting no change"}}, "known_limit": "Against measurements of liquid metals on crystals with a gap, this method's works of separation did worse than predicting no change. They are those of ideal, clean faces, and can be many times the measured ones, above all on diamond, SiC and nitrides.", "warnings": ["Nothing tests how far the two crystals would react in time, or whether this interface could be grown. Other faces, endings or oxygen contents can give very different values."], "substrate": {"formula": "WS2", "space_group": "P6_3/mmc", "lattice_lengths_A": [3.167, 3.167, 12.419], "face": "(0001)", "cells_in_the_ending": 1, "outer_planes_before_relaxing": "S, W at 1.6 Å", "on_the_relaxed_bare_face": "each element's outermost atom lies at a depth of 0.0 Å for S and 1.6 Å for W", "hse06_gap_eV": 1.5, "r2scan_rvv10_gap_without_spin_orbit_coupling_eV": 1.11, "spin_orbit_coupling_included": true, "bare_ionisation_energy_eV": 5.46, "bare_electron_affinity_eV": 3.95}, "film": {"formula": "Fe", "space_group": "Im-3m", "lattice_lengths_A": [2.855, 2.855, 2.855], "face": "(110)", "cells_in_the_ending": 1, "outer_planes_before_relaxing": "Fe, Fe at 2.0 Å", "note": "The lattice lengths are the unstrained crystal's, and the bare levels the strained film's.", "bare_work_function_eV": 5.11}, "fit": "8 cells of Fe(110) on 5 of WS₂(0001), with [001] along [1-100], in 43.4 Å² and 108 atoms; the film is strained by −1.9% and −3.9% in the plane and +3.2% along its normal", "values": {"electron_barrier_eV": 0.7, "hole_barrier_eV": 0.81, "work_of_separation_J_per_m2": 1.28, "shortest_distance_across_A": 2.24, "interface_dipole_eV": 0.46}, "standard_errors": {}, "definitions": {"electron_barrier_eV": "The substrate's conduction edge less the Fermi level.", "hole_barrier_eV": "The Fermi level less the substrate's valence edge.", "work_of_separation_J_per_m2": "The energy to part the interface into two relaxed slabs, with the film still strained.", "shortest_distance_across_A": "The shortest distance between an atom of the substrate and one of the film.", "interface_dipole_eV": "How far joining raises the film's levels against the substrate's, from where a common vacuum level puts them."}, "search": ["the learned potential PET-MAD, with D3's dispersion, relaxed 32 placings, and has a work of separation of 2.04 J/m² for this one", "WS₂ ends, before relaxing and in one cell of its face, in S, W at 1.6 Å", "the potential has no spin, and was given Cr in place of Fe", "in the search, ferromagnetic Fe kept its bulk's structure throughout"], "other_endings": [], "bonding": "shortest distance across 2.24 Å (Fe–S, the film's atom first); contacts within 1.17 times their covalent radii and 0.7 Å of both atoms' shortest: Fe–S 23.0 per nm² at 2.24–2.75 Å", "structure": {"cell_A": [[0.0, 5.486, 0.0], [-7.919, -2.743, 0.0], [0.0, 0.0, 48.0]], "symbols": "S W S S W S S W S S W S S W S S W S S W S S W S S W S S W S S W S S W S S W S S W S S W S S W S S W S S W S S W S S W S Fe Fe Fe Fe Fe Fe Fe Fe Fe Fe Fe Fe Fe Fe Fe Fe Fe Fe Fe Fe Fe Fe Fe Fe Fe Fe Fe Fe Fe Fe Fe Fe Fe Fe Fe Fe Fe Fe Fe Fe Fe Fe Fe Fe Fe Fe Fe Fe", "substrate_atoms": 60, "positions_from_the_learned_potential_A": [[-4.75, 0.91, 6.84], [-6.34, 1.83, 8.4], [-4.75, 0.91, 9.96], [-6.33, 1.83, 13.01], [-4.75, 0.91, 14.57], [-6.33, 1.83, 16.14], [-4.75, 0.91, 19.22], [-6.33, 1.83, 20.78], [-4.75, 0.91, 22.35], [-6.33, 1.83, 25.46], [-4.74, 0.9, 27.02], [-6.36, 1.87, 28.54], [-1.58, 0.91, 6.84], [-3.17, 1.83, 8.4], [-1.58, 0.91, 9.96], [-3.17, 1.83, 13.01], [-1.58, 0.91, 14.57], [-3.17, 1.83, 16.14], [-1.58, 0.91, 19.22], [-3.17, 1.83, 20.78], [-1.58, 0.91, 22.35], [-3.16, 1.83, 25.45], [-1.55, 0.92, 26.99], [-3.13, 1.87, 28.54], [-3.17, 3.66, 6.84], [-4.75, -0.92, 8.4], [-3.17, 3.66, 9.96], [-4.75, -0.91, 13.01], [-3.17, 3.66, 14.57], [-4.75, -0.91, 16.14], [-3.17, 3.66, 19.22], [-4.75, -0.91, 20.78], [-3.17, 3.66, 22.35], [-4.75, -0.89, 25.44], [-3.16, 3.69, 26.98], [-4.75, -0.94, 28.67], [-6.33, -1.83, 6.84], [-0.0, 1.83, 8.4], [-6.33, -1.83, 9.96], [-0.0, 1.83, 13.01], [-6.33, -1.83, 14.57], [-0.0, 1.83, 16.14], [-6.33, -1.83, 19.22], [-0.0, 1.83, 20.78], [-6.33, -1.83, 22.35], [-7.92, -0.89, 25.43], [-6.34, -1.8, 26.98], [-7.88, -0.89, 28.65], [-7.92, 0.91, 6.84], [-1.58, 4.57, 8.4], [-7.92, 0.91, 9.96], [-1.58, 4.57, 13.01], [-0.0, 3.66, 14.57], [-1.58, 4.57, 16.14], [-0.0, 3.66, 19.22], [-1.58, 4.57, 20.78], [-0.0, 3.66, 22.35], [-1.58, 4.59, 25.43], [-0.02, 3.66, 26.99], [-1.62, 4.59, 28.64], [-4.74, -0.7, 41.16], [-4.74, 0.67, 39.08], [-4.74, -0.7, 37.0], [-4.74, 0.67, 34.91], [-4.74, -0.7, 32.83], [-4.74, 0.67, 30.74], [-2.76, 3.41, 41.16], [-2.76, -0.7, 39.08], [-2.76, 3.41, 37.0], [-2.76, -0.7, 34.91], [-2.76, 3.41, 32.83], [-2.76, -0.7, 30.74], [-6.72, -2.08, 41.16], [-6.72, -0.7, 39.08], [-6.72, -2.08, 37.0], [-6.72, -0.7, 34.91], [-6.72, -2.08, 32.83], [-6.72, -0.7, 30.74], [-4.74, 2.04, 41.16], [-4.74, 3.41, 39.08], [-4.74, 2.04, 37.0], [-4.74, 3.41, 34.91], [-4.74, 2.04, 32.83], [-4.74, 3.41, 30.74], [-2.76, 0.67, 41.16], [-2.76, 2.04, 39.08], [-2.76, 0.67, 37.0], [-2.76, 2.04, 34.91], [-2.76, 0.67, 32.83], [-2.76, 2.04, 30.74], [-0.78, 4.78, 41.16], [-0.78, 0.67, 39.08], [-0.78, 4.78, 37.0], [-0.78, 0.67, 34.91], [-0.78, 4.78, 32.83], [-0.78, 0.67, 30.74], [-6.72, 0.67, 41.16], [-6.72, 2.04, 39.08], [-6.72, 0.67, 37.0], [-6.72, 2.04, 34.91], [-6.72, 0.67, 32.83], [-6.72, 2.04, 30.74], [-0.78, 2.04, 41.16], [-0.78, 3.41, 39.08], [-0.78, 2.04, 37.0], [-0.78, 3.41, 34.91], [-0.78, 2.04, 32.83], [-0.78, 3.41, 30.74]], "relaxed_positions_A": [[-4.75, 0.91, 6.84], [-6.34, 1.83, 8.4], [-4.75, 0.91, 9.96], [-6.33, 1.83, 13.01], [-4.75, 0.91, 14.57], [-6.33, 1.83, 16.14], [-4.75, 0.91, 19.22], [-6.33, 1.83, 20.78], [-4.75, 0.91, 22.35], [-6.33, 1.86, 25.45], [-4.75, 0.96, 27.03], [-6.35, 1.89, 28.59], [-1.58, 0.91, 6.84], [-3.17, 1.83, 8.4], [-1.58, 0.91, 9.96], [-3.17, 1.83, 13.01], [-1.58, 0.91, 14.57], [-3.17, 1.83, 16.14], [-1.58, 0.91, 19.22], [-3.17, 1.83, 20.78], [-1.58, 0.91, 22.35], [-3.17, 1.86, 25.45], [-1.58, 0.95, 27.01], [-3.14, 1.89, 28.59], [-3.17, 3.66, 6.84], [-4.75, -0.92, 8.4], [-3.17, 3.66, 9.96], [-4.75, -0.91, 13.01], [-3.17, 3.66, 14.57], [-4.75, -0.91, 16.14], [-3.17, 3.66, 19.22], [-4.75, -0.91, 20.78], [-3.17, 3.66, 22.35], [-4.75, -0.86, 25.45], [-3.16, 3.7, 26.99], [-4.75, -0.91, 28.65], [-6.33, -1.83, 6.84], [-0.0, 1.83, 8.4], [-6.33, -1.83, 9.96], [0.0, 1.83, 13.01], [-6.33, -1.83, 14.57], [0.0, 1.83, 16.14], [-6.33, -1.83, 19.22], [0.0, 1.83, 20.78], [-6.33, -1.83, 22.35], [-7.92, -0.87, 25.45], [-6.33, -1.79, 26.99], [-7.89, -0.88, 28.63], [-7.92, 0.91, 6.84], [-1.58, 4.57, 8.4], [-7.92, 0.91, 9.96], [-1.58, 4.57, 13.01], [0.0, 3.66, 14.57], [-1.58, 4.57, 16.14], [0.0, 3.66, 19.22], [-1.58, 4.57, 20.78], [0.0, 3.66, 22.35], [-1.58, 4.61, 25.45], [0.0, 3.7, 27.01], [-1.6, 4.61, 28.63], [-4.74, -0.72, 41.15], [-4.74, 0.66, 39.07], [-4.74, -0.72, 36.98], [-4.74, 0.65, 34.92], [-4.74, -0.72, 32.84], [-4.74, 0.64, 30.74], [-2.76, 3.4, 41.15], [-2.76, -0.72, 39.07], [-2.76, 3.4, 36.98], [-2.75, -0.72, 34.92], [-2.75, 3.4, 32.85], [-2.73, -0.74, 30.8], [-6.71, -2.09, 41.15], [-6.71, -0.72, 39.07], [-6.71, -2.09, 36.98], [-6.72, -0.72, 34.92], [-6.72, -2.09, 32.85], [-6.74, -0.74, 30.81], [-4.74, 2.03, 41.15], [-4.74, 3.4, 39.07], [-4.74, 2.03, 36.98], [-4.73, 3.4, 34.92], [-4.74, 2.02, 32.85], [-4.74, 3.4, 30.82], [-2.76, 0.66, 41.15], [-2.76, 2.03, 39.07], [-2.76, 0.66, 36.98], [-2.76, 2.03, 34.92], [-2.76, 0.65, 32.84], [-2.78, 2.01, 30.81], [-0.78, 4.77, 41.15], [-0.78, 0.66, 39.07], [-0.78, 4.77, 36.98], [-0.78, 0.66, 34.92], [-0.77, 4.77, 32.84], [-0.77, 0.64, 30.77], [-6.71, 0.66, 41.15], [-6.71, 2.03, 39.07], [-6.71, 0.66, 36.98], [-6.71, 2.03, 34.91], [-6.72, 0.65, 32.84], [-6.69, 2.01, 30.81], [-0.78, 2.03, 41.15], [-0.78, 3.4, 39.07], [-0.78, 2.03, 36.98], [-0.78, 3.4, 34.91], [-0.78, 2.02, 32.84], [-0.78, 3.38, 30.77]], "largest_force_eV_per_A": 0.071}, "run_times": ["structure search with the learned potential PET-MAD and D3 (108 atoms): 138 s on 16 vCPUs (AMD EPYC).", "r²SCAN+rVV10 potentials and edges of a bulk crystal in our DFT code (6 atoms): 7 s on 16 vCPUs (AMD EPYC).", "HSE06 band edges of a bulk crystal in our DFT code (6 atoms): 10 s on 16 vCPUs (AMD EPYC).", "r²SCAN+rVV10 relaxation of a slab in our DFT code, 3 runs (48 to 108 atoms): 45 to 1,033 s each on 16 vCPUs (AMD EPYC).", "r²SCAN+rVV10 single point of a slab in our DFT code (108 atoms): 376 s on 60 vCPUs (Intel Xeon).", "r²SCAN+rVV10 single point of a slab in our DFT code, 2 runs (48 to 60 atoms): 37 to 123 s each on 16 vCPUs (AMD EPYC)."]}